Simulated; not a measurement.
{"material": "I4₁md NbP(103) on I4₁/a BaWO₄(001)", "family": "metals on semiconductors and insulators", "design": {"substrate": "BaWO4", "film": "NbP", "fit": 1}, "method": "One abrupt interface between two stoichiometric slabs in vacuum, at 0 K, with the film strained to the substrate. Indices are on the axes of each space group's standard setting. Each crystal was relaxed beforehand in r²SCAN+rVV10 in VASP. The learned potential PET-MAD ranked its faces and endings, and with D3 chose the arrangement, and but for magnetic metals and some other magnets set the film's thinning and inner displacements and each slab's far face, which DFT holds as they are. r²SCAN+rVV10 in our DFT code (PAW, 480 eV, dipole correction) relaxed up to 6 Å on each side of the interface, and the same atoms of each slab alone, for up to three pairs of endings. The values are those of the pair with the highest work of separation less the cost of its two cuts, which is the potential's less what the bare slabs gain in DFT. Band edges are those of the unstrained bulk crystals in HSE06, plus any spin–orbit shift from r²SCAN in VASP, lined up by the atoms' potentials in each slab's middle, and followed to the interface along any field there.", "check_against_measurements": {"summary": "The barriers were compared with published measurements on 249 pairs, whatever face was measured and with a pair's two barriers related by its measured gap, and were 0.45 eV off for electrons and 0.53 for holes (root mean square), with the largest misses on wide gaps. Their differences between two substrates under one metal beat predicting none, though for electrons only narrowly without the gaps of over 5 eV, but those between two metals on one substrate didn't: they were 0.44 eV off against 0.38, though 70% of those measured at 0.2 eV or more had the right sign. The works were compared with those of 62 pairs, mostly from liquid drops on ceramics or glass and then raised by 28% (the median by which the solid metals' calculated surface energies exceed their liquids' measured surface tensions), and were 0.76 J/m² too high on average, most of all on nitrides, SiC and diamond, and their differences were worse than predicting none (1.04 against 0.54 J/m²). The dipole is unchecked. Where two metals' barriers were calculated to differ by 0.65 eV or more, the measured difference was typically a third of that, so a ranking of metals is the calculation's, and may not hold in real contacts. The 25 electron barriers that were calculated at 0.6 eV or less, with 1.5 eV or more for holes, were 0.5 eV too low on average. About a fifth of the library was added after this comparison: most of its magnets, ordered alloys and semimetals, every crystal of over 24 atoms, and those with Pr, Nd or a noble gas. Eleven electron barriers with those metals, seven of them Cr's, were then 0.77 eV off, or 0.43 without Cr on BN, which was 2.2 eV too low. Three more were stopped unfinished.", "properties": {"electron barrier": {"bar": "missed, with an error in a change of substrate of 0.63 eV, against a bar of 0.40 and 1.31 for predicting no change", "least_change_taken_as_resolved": "0.65 eV"}, "hole barrier": {"bar": "missed, with an error in a change of substrate of 0.80 eV, against a bar of 0.40 and 1.71 for predicting no change", "least_change_taken_as_resolved": "0.8 eV"}}, "failed": {"a barrier's change between two metals on one substrate": "an error of 0.44 eV, against a bar of 0.40 and 0.38 for predicting no change", "work of separation": "an error in a change of 1.04 J/m², against a bar of 0.45 and 0.54 for predicting no change"}}, "known_limit": "Against measurements of liquid metals on crystals with a gap, this method's works of separation did worse than predicting no change. They are those of ideal, clean faces, and can be many times the measured ones, above all on diamond, SiC and nitrides. Our DFT code often warns that a k-mesh, which is shifted off Γ, lacks the crystal's symmetry. For 107 bulk crystals with that warning, the HSE06 gaps were within 0.1 eV of VASP's. Its effect on the slabs is untested.", "warnings": ["Nothing tests how far the two crystals would react in time, or whether this interface could be grown. Other faces, endings or oxygen contents can give very different values."], "substrate": {"formula": "BaWO4", "space_group": "I4_1/a", "lattice_lengths_A": [5.609, 5.609, 12.56], "face": "(001)", "cells_in_the_ending": 1, "outer_planes_before_relaxing": "O₂, BaW at 1.0 Å, O₂ at 2.0 Å", "on_the_relaxed_bare_face": "each element's outermost atom lies at a depth of 0.0 Å for O, 0.9 Å for Ba and 1.0 Å for W", "hse06_gap_eV": 6.22, "r2scan_rvv10_gap_without_spin_orbit_coupling_eV": 5.19, "spin_orbit_coupling_included": true, "bare_ionisation_energy_eV": 8.03, "bare_electron_affinity_eV": 1.81}, "film": {"formula": "NbP", "space_group": "I4_1md", "lattice_lengths_A": [3.334, 3.334, 11.399], "face": "(103)", "cells_in_the_ending": 1, "outer_planes_before_relaxing": "P, NbP at 0.6 Å, Nb at 1.3 Å, P at 2.5 Å", "on_the_relaxed_bare_face": "each element's outermost atom lies at a depth of 0.0 Å for P and 0.7 Å for Nb", "note": "The lattice lengths are the unstrained crystal's, and the bare levels the strained film's.", "bare_work_function_eV": 4.94}, "fit": "5 cells of NbP(103) on 4 of BaWO₄(001), with [35-1] along [100], in 125.8 Å² and 244 atoms; the film is strained by +4.6% and −4.8% in the plane and +0.7% along its normal", "values": {"electron_barrier_eV": 2.14, "hole_barrier_eV": 4.08, "work_of_separation_J_per_m2": 0.6, "shortest_distance_across_A": 2.26, "interface_dipole_eV": 0.99}, "standard_errors": {}, "definitions": {"electron_barrier_eV": "The substrate's conduction edge less the Fermi level.", "hole_barrier_eV": "The Fermi level less the substrate's valence edge.", "work_of_separation_J_per_m2": "The energy to part the interface into two relaxed slabs, with the film still strained.", "shortest_distance_across_A": "The shortest distance between an atom of the substrate and one of the film.", "interface_dipole_eV": "How far joining raises the film's levels against the substrate's, from where a common vacuum level puts them."}, "search": ["the learned potential PET-MAD, with D3's dispersion, relaxed 32 placings, and has a work of separation of 0.73 J/m² for this one", "BaWO₄ ends, before relaxing and in one cell of its face, in O₂, BaW at 1.0 Å, O₂ at 2.0 Å", "NbP ends, before relaxing and in one cell of its face, in P, NbP at 0.6 Å, Nb at 1.3 Å, P at 2.5 Å"], "other_endings": [], "bonding": "shortest distance across 2.26 Å (Nb–O, the film's atom first); contacts within 1.17 times their covalent radii and 0.7 Å of both atoms' shortest: Nb–O 3.2 per nm² at 2.26–2.33 Å, P–Ba 4.8 per nm² at 3.44–3.70 Å, Nb–Ba 2.4 per nm² at 3.63–4.03 Å", "structure": {"cell_A": [[11.218, 0.0, 0.0], [0.0, 11.218, 0.0], [0.0, 0.0, 44.8]], "symbols": "O O Ba W O O O O Ba W O O O O Ba W O O O O Ba W O O O O Ba W O O O O Ba W O O O O Ba W O O O O Ba W O O O O Ba W O O O O Ba W O O O O Ba W O O O O Ba W O O O O Ba W O O O O Ba W O O O O Ba W O O O O Ba W O O O O Ba W O O O O Ba W O O O O Ba W O O O O Ba W O O O O Ba W O O O O Ba W O O O O Ba W O O O O Ba W O O Nb Nb P P Nb Nb P P Nb Nb P P Nb Nb P P Nb Nb P P Nb Nb P P Nb Nb P P Nb Nb P P Nb Nb P P Nb Nb P P Nb Nb P P Nb Nb P P Nb Nb P P Nb Nb P P Nb Nb P P Nb Nb P P Nb Nb P P Nb Nb P P Nb Nb P P Nb Nb P P Nb Nb P P Nb Nb P P Nb Nb P P Nb Nb P P Nb Nb P P", "substrate_atoms": 144, "positions_from_the_learned_potential_A": [[1.21, 3.6, 7.2], [4.38, 2.01, 7.2], [2.81, 11.22, 8.12], [11.21, 2.8, 8.2], [4.8, 4.11, 9.15], [0.81, 1.49, 9.14], [3.53, 1.51, 10.27], [2.08, 4.1, 10.27], [0.0, 0.0, 11.26], [2.81, 2.8, 11.26], [1.51, 2.09, 12.26], [4.1, 3.52, 12.26], [4.1, 0.72, 13.4], [1.51, 4.89, 13.4], [0.0, 2.8, 14.4], [2.8, 0.0, 14.4], [2.09, 1.3, 15.4], [3.52, 4.31, 15.4], [0.72, 4.31, 16.54], [4.89, 1.3, 16.54], [2.8, 2.8, 17.54], [0.0, 0.0, 17.54], [4.31, 4.89, 18.54], [1.3, 0.72, 18.54], [1.3, 3.52, 19.68], [4.31, 2.09, 19.68], [2.78, 11.18, 20.6], [11.21, 2.82, 20.67], [4.89, 4.13, 21.65], [0.68, 1.51, 21.67], [3.74, 1.55, 22.42], [2.06, 4.17, 22.72], [11.19, 0.02, 23.92], [2.93, 2.77, 23.46], [1.78, 1.87, 24.43], [4.21, 3.4, 24.49], [1.21, 9.21, 7.2], [4.38, 7.62, 7.2], [2.81, 5.61, 8.12], [11.21, 8.41, 8.2], [4.8, 9.71, 9.15], [0.81, 7.1, 9.14], [3.53, 7.12, 10.27], [2.08, 9.71, 10.27], [0.0, 5.61, 11.26], [2.81, 8.41, 11.26], [1.51, 7.7, 12.26], [4.1, 9.13, 12.26], [4.1, 6.33, 13.4], [1.51, 10.5, 13.4], [0.0, 8.41, 14.4], [2.8, 5.61, 14.4], [2.09, 6.9, 15.4], [3.52, 9.92, 15.4], [0.72, 9.92, 16.54], [4.89, 6.9, 16.54], [2.8, 8.41, 17.54], [0.0, 5.61, 17.54], [4.31, 10.5, 18.54], [1.3, 6.33, 18.54], [1.3, 9.13, 19.68], [4.31, 7.7, 19.68], [2.83, 5.65, 20.64], [0.01, 8.4, 20.67], [4.86, 9.69, 21.66], [0.76, 7.13, 21.69], [3.73, 7.42, 23.17], [2.08, 9.75, 22.93], [0.07, 5.61, 23.8], [2.96, 8.74, 24.08], [1.71, 7.99, 25.13], [3.95, 9.96, 25.01], [6.82, 3.6, 7.2], [9.99, 2.01, 7.2], [8.41, 11.22, 8.12], [5.61, 2.8, 8.2], [10.4, 4.11, 9.15], [6.42, 1.49, 9.14], [9.14, 1.51, 10.27], [7.68, 4.1, 10.27], [5.61, 0.0, 11.26], [8.41, 2.8, 11.26], [7.12, 2.09, 12.26], [9.71, 3.52, 12.26], [9.71, 0.72, 13.4], [7.12, 4.89, 13.4], [5.61, 2.8, 14.4], [8.41, 0.0, 14.4], [7.7, 1.3, 15.4], [9.13, 4.31, 15.4], [6.33, 4.31, 16.54], [10.5, 1.3, 16.54], [8.41, 2.8, 17.54], [5.61, 0.0, 17.54], [9.92, 4.89, 18.54], [6.9, 0.72, 18.54], [6.9, 3.52, 19.68], [9.92, 2.09, 19.68], [8.46, 0.0, 20.64], [5.6, 2.81, 20.67], [10.47, 4.08, 21.71], [6.45, 1.55, 21.62], [9.07, 1.54, 23.11], [7.49, 3.95, 22.93], [5.73, 0.03, 23.6], [8.19, 2.77, 24.04], [6.88, 1.98, 25.02], [9.22, 3.81, 25.08], [6.82, 9.21, 7.2], [9.99, 7.62, 7.2], [8.41, 5.61, 8.12], [5.61, 8.41, 8.2], [10.4, 9.71, 9.15], [6.42, 7.1, 9.14], [9.14, 7.12, 10.27], [7.68, 9.71, 10.27], [5.61, 5.61, 11.26], [8.41, 8.41, 11.26], [7.12, 7.7, 12.26], [9.71, 9.13, 12.26], [9.71, 6.33, 13.4], [7.12, 10.5, 13.4], [5.61, 8.41, 14.4], [8.41, 5.61, 14.4], [7.7, 6.9, 15.4], [9.13, 9.92, 15.4], [6.33, 9.92, 16.54], [10.5, 6.9, 16.54], [8.41, 8.41, 17.54], [5.61, 5.61, 17.54], [9.92, 10.5, 18.54], [6.9, 6.33, 18.54], [6.9, 9.13, 19.68], [9.92, 7.7, 19.68], [8.39, 5.57, 20.66], [5.62, 8.4, 20.67], [10.53, 9.7, 21.68], [6.3, 7.1, 21.68], [9.24, 7.02, 22.76], [7.64, 9.61, 22.71], [5.55, 5.64, 23.97], [8.45, 8.35, 23.69], [7.29, 7.55, 24.77], [9.71, 9.14, 24.63], [9.62, 0.63, 37.49], [7.08, 3.17, 37.11], [9.87, 9.36, 37.6], [7.27, 0.74, 36.79], [11.12, 10.35, 35.48], [8.7, 1.54, 34.79], [6.85, 3.4, 34.74], [8.93, 10.29, 34.17], [6.03, 1.97, 32.86], [10.33, 11.13, 32.24], [8.5, 1.75, 32.25], [6.07, 4.19, 31.65], [7.64, 0.35, 30.33], [5.23, 2.78, 29.72], [10.09, 0.11, 29.71], [7.69, 2.56, 29.09], [9.26, 9.94, 27.76], [6.85, 1.27, 27.14], [4.97, 3.02, 27.24], [9.31, 1.01, 26.63], [0.64, 2.88, 37.49], [9.32, 5.42, 37.11], [0.9, 0.38, 37.6], [9.52, 2.98, 36.79], [2.15, 1.38, 35.48], [10.95, 3.79, 34.79], [9.09, 5.65, 34.74], [11.17, 1.32, 34.17], [8.28, 4.22, 32.86], [1.36, 2.16, 32.24], [10.74, 4.0, 32.25], [8.3, 6.43, 31.65], [9.89, 2.58, 30.36], [7.44, 5.04, 29.71], [1.14, 2.37, 29.76], [9.89, 4.79, 29.21], [0.3, 1.0, 27.85], [9.15, 3.47, 27.24], [7.21, 5.23, 27.2], [0.36, 3.27, 26.71], [2.89, 5.12, 37.49], [0.35, 7.66, 37.11], [3.14, 2.63, 37.6], [0.54, 5.22, 36.79], [4.39, 3.62, 35.48], [1.97, 6.03, 34.79], [0.12, 7.89, 34.74], [2.2, 3.56, 34.17], [10.52, 6.46, 32.86], [3.6, 4.4, 32.24], [1.77, 6.24, 32.25], [10.55, 8.68, 31.65], [0.93, 4.84, 30.37], [9.69, 7.28, 29.73], [3.4, 4.63, 29.76], [0.97, 7.1, 29.23], [2.57, 3.21, 27.88], [0.18, 5.6, 27.48], [9.55, 7.42, 27.22], [2.52, 5.41, 26.62], [5.13, 7.36, 37.49], [2.59, 9.9, 37.11], [5.38, 4.87, 37.6], [2.78, 7.47, 36.79], [6.63, 5.86, 35.48], [4.22, 8.27, 34.79], [2.36, 10.13, 34.74], [4.44, 5.81, 34.17], [1.55, 8.71, 32.86], [5.85, 6.65, 32.24], [4.01, 8.49, 32.25], [1.58, 10.92, 31.65], [3.19, 7.09, 30.37], [0.73, 9.54, 29.72], [5.66, 6.9, 29.7], [3.2, 9.29, 29.08], [4.78, 5.45, 27.85], [2.25, 7.86, 27.24], [0.51, 9.79, 27.23], [4.67, 7.64, 26.63], [7.38, 9.61, 37.49], [4.84, 0.93, 37.11], [7.63, 7.11, 37.6], [5.03, 9.71, 36.79], [8.88, 8.11, 35.48], [6.46, 10.52, 34.79], [4.6, 1.16, 34.74], [6.69, 8.05, 34.17], [3.79, 10.95, 32.86], [8.09, 8.89, 32.24], [6.25, 10.73, 32.25], [3.82, 1.94, 31.64], [5.4, 9.34, 30.32], [2.98, 0.54, 29.71], [7.86, 9.1, 29.68], [5.44, 0.32, 29.03], [7.04, 7.71, 27.71], [4.52, 10.11, 27.14], [2.74, 0.79, 27.22], [6.95, 10.07, 26.59]], "relaxed_positions_A": [[1.21, 3.6, 7.2], [4.38, 2.01, 7.2], [2.81, 11.22, 8.12], [11.21, 2.8, 8.2], [4.8, 4.11, 9.15], [0.81, 1.49, 9.14], [3.53, 1.51, 10.27], [2.08, 4.1, 10.27], [0.0, 0.0, 11.26], [2.81, 2.8, 11.26], [1.51, 2.09, 12.26], [4.1, 3.52, 12.26], [4.1, 0.72, 13.4], [1.51, 4.89, 13.4], [0.0, 2.8, 14.4], [2.8, 0.0, 14.4], [2.09, 1.3, 15.4], [3.52, 4.31, 15.4], [0.72, 4.31, 16.54], [4.89, 1.3, 16.54], [2.8, 2.8, 17.54], [0.0, 0.0, 17.54], [4.31, 4.89, 18.54], [1.3, 0.72, 18.54], [1.3, 3.52, 19.68], [4.31, 2.09, 19.68], [2.77, 11.18, 20.62], [11.21, 2.83, 20.68], [4.9, 4.15, 21.64], [0.69, 1.52, 21.67], [3.74, 1.6, 22.36], [2.02, 4.16, 22.71], [11.18, 0.02, 23.91], [2.92, 2.77, 23.45], [1.82, 1.81, 24.43], [4.2, 3.39, 24.47], [1.21, 9.21, 7.2], [4.38, 7.62, 7.2], [2.81, 5.61, 8.12], [11.21, 8.41, 8.2], [4.8, 9.71, 9.15], [0.81, 7.1, 9.14], [3.53, 7.12, 10.27], [2.08, 9.71, 10.27], [0.0, 5.61, 11.26], [2.81, 8.41, 11.26], [1.51, 7.7, 12.26], [4.1, 9.13, 12.26], [4.1, 6.33, 13.4], [1.51, 10.5, 13.4], [0.0, 8.41, 14.4], [2.8, 5.61, 14.4], [2.09, 6.9, 15.4], [3.52, 9.92, 15.4], [0.72, 9.92, 16.54], [4.89, 6.9, 16.54], [2.8, 8.41, 17.54], [0.0, 5.61, 17.54], [4.31, 10.5, 18.54], [1.3, 6.33, 18.54], [1.3, 9.13, 19.68], [4.31, 7.7, 19.68], [2.83, 5.67, 20.69], [0.0, 8.41, 20.68], [4.85, 9.7, 21.66], [0.74, 7.13, 21.68], [3.68, 7.34, 23.06], [2.04, 9.71, 22.86], [0.05, 5.62, 23.83], [2.91, 8.66, 23.99], [1.65, 7.92, 25.02], [3.94, 9.81, 24.95], [6.82, 3.6, 7.2], [9.99, 2.01, 7.2], [8.41, 11.22, 8.12], [5.61, 2.8, 8.2], [10.4, 4.11, 9.15], [6.42, 1.49, 9.14], [9.14, 1.51, 10.27], [7.68, 4.1, 10.27], [5.61, 0.0, 11.26], [8.41, 2.8, 11.26], [7.12, 2.09, 12.26], [9.71, 3.52, 12.26], [9.71, 0.72, 13.4], [7.12, 4.89, 13.4], [5.61, 2.8, 14.4], [8.41, 0.0, 14.4], [7.7, 1.3, 15.4], [9.13, 4.31, 15.4], [6.33, 4.31, 16.54], [10.5, 1.3, 16.54], [8.41, 2.8, 17.54], [5.61, 0.0, 17.54], [9.92, 4.89, 18.54], [6.9, 0.72, 18.54], [6.9, 3.52, 19.68], [9.92, 2.09, 19.68], [8.44, 0.01, 20.69], [5.6, 2.81, 20.68], [10.47, 4.1, 21.7], [6.44, 1.55, 21.64], [9.12, 1.56, 23.01], [7.51, 3.98, 22.89], [5.65, 0.09, 23.67], [8.25, 2.79, 23.97], [6.97, 2.01, 24.97], [9.32, 3.82, 24.98], [6.82, 9.21, 7.2], [9.99, 7.62, 7.2], [8.41, 5.61, 8.12], [5.61, 8.41, 8.2], [10.4, 9.71, 9.15], [6.42, 7.1, 9.14], [9.14, 7.12, 10.27], [7.68, 9.71, 10.27], [5.61, 5.61, 11.26], [8.41, 8.41, 11.26], [7.12, 7.7, 12.26], [9.71, 9.13, 12.26], [9.71, 6.33, 13.4], [7.12, 10.5, 13.4], [5.61, 8.41, 14.4], [8.41, 5.61, 14.4], [7.7, 6.9, 15.4], [9.13, 9.92, 15.4], [6.33, 9.92, 16.54], [10.5, 6.9, 16.54], [8.41, 8.41, 17.54], [5.61, 5.61, 17.54], [9.92, 10.5, 18.54], [6.9, 6.33, 18.54], [6.9, 9.13, 19.68], [9.92, 7.7, 19.68], [8.38, 5.58, 20.71], [5.61, 8.42, 20.68], [10.51, 9.71, 21.68], [6.3, 7.11, 21.68], [9.22, 7.09, 22.79], [7.57, 9.63, 22.72], [5.55, 5.63, 23.95], [8.4, 8.39, 23.73], [7.24, 7.58, 24.8], [9.62, 9.22, 24.69], [9.65, 0.6, 37.46], [7.11, 3.14, 37.08], [9.9, 9.32, 37.58], [7.3, 0.7, 36.76], [11.15, 10.32, 35.46], [8.74, 1.51, 34.76], [6.88, 3.37, 34.71], [8.96, 10.26, 34.14], [6.07, 1.94, 32.84], [10.37, 11.1, 32.22], [8.53, 1.72, 32.22], [6.09, 4.17, 31.62], [7.68, 0.31, 30.29], [5.26, 2.74, 29.7], [10.12, 0.09, 29.67], [7.73, 2.53, 29.07], [9.32, 9.91, 27.7], [6.85, 1.2, 27.16], [4.97, 2.9, 27.2], [9.34, 1.05, 26.62], [0.68, 2.84, 37.46], [9.35, 5.38, 37.08], [0.93, 0.35, 37.58], [9.55, 2.95, 36.76], [2.18, 1.34, 35.46], [10.98, 3.75, 34.76], [9.12, 5.61, 34.71], [11.21, 1.28, 34.14], [8.31, 4.18, 32.84], [1.39, 2.13, 32.22], [10.77, 3.96, 32.22], [8.32, 6.41, 31.61], [9.93, 2.55, 30.32], [7.47, 5.0, 29.65], [1.18, 2.33, 29.73], [9.93, 4.77, 29.21], [0.35, 1.01, 27.8], [9.15, 3.51, 27.22], [7.2, 5.17, 27.12], [0.38, 3.28, 26.68], [2.92, 5.09, 37.46], [0.38, 7.63, 37.08], [3.17, 2.59, 37.58], [0.57, 5.19, 36.76], [4.42, 3.59, 35.46], [2.01, 6.0, 34.76], [0.15, 7.85, 34.71], [2.23, 3.53, 34.14], [10.55, 6.43, 32.84], [3.63, 4.37, 32.22], [1.8, 6.21, 32.22], [10.57, 8.66, 31.62], [0.96, 4.81, 30.34], [9.72, 7.26, 29.69], [3.43, 4.59, 29.73], [0.99, 7.07, 29.24], [2.59, 3.18, 27.84], [0.22, 5.6, 27.45], [9.58, 7.37, 27.17], [2.54, 5.39, 26.55], [5.16, 7.33, 37.46], [2.62, 9.87, 37.08], [5.42, 4.83, 37.58], [2.82, 7.43, 36.76], [6.67, 5.83, 35.46], [4.25, 8.24, 34.76], [2.39, 10.1, 34.71], [4.48, 5.77, 34.14], [1.58, 8.67, 32.84], [5.88, 6.61, 32.22], [4.04, 8.45, 32.22], [1.6, 10.89, 31.62], [3.22, 7.05, 30.33], [0.75, 9.52, 29.67], [5.68, 6.85, 29.66], [3.22, 9.25, 29.08], [4.78, 5.38, 27.8], [2.19, 7.87, 27.22], [0.58, 9.82, 27.16], [4.62, 7.6, 26.66], [7.41, 9.57, 37.46], [4.87, 0.9, 37.08], [7.66, 7.08, 37.58], [5.06, 9.68, 36.76], [8.91, 8.07, 35.46], [6.49, 10.48, 34.76], [4.64, 1.12, 34.71], [6.72, 8.02, 34.14], [3.82, 10.91, 32.84], [8.12, 8.86, 32.22], [6.28, 10.69, 32.22], [3.84, 1.92, 31.62], [5.44, 9.3, 30.29], [3.01, 0.51, 29.68], [7.89, 9.07, 29.62], [5.47, 0.28, 29.07], [7.05, 7.65, 27.65], [4.57, 10.1, 27.16], [2.84, 0.78, 27.18], [6.97, 10.03, 26.61]], "largest_force_eV_per_A": 0.072}, "run_times": ["structure search with the learned potential PET-MAD and D3 (244 atoms): 414 s on 16 vCPUs (Intel Xeon).", "r²SCAN+rVV10 potentials and edges of a bulk crystal in our DFT code (12 atoms): 6 s on 16 vCPUs (AMD EPYC).", "HSE06 band edges of a bulk crystal in our DFT code (12 atoms): 25 s on 16 vCPUs (Intel Xeon).", "r²SCAN+rVV10 relaxation of a slab in our DFT code, 3 runs (100 to 244 atoms): 126 to 1,060 s each on 16 vCPUs (Intel Xeon).", "r²SCAN+rVV10 single point of a slab in our DFT code (244 atoms): 655 s on 60 vCPUs (Intel Xeon).", "r²SCAN+rVV10 single point of a slab in our DFT code, 2 runs (100 to 144 atoms): 136 to 297 s each on 16 vCPUs (Intel Xeon)."]}